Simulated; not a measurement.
{"material": "amorphous Si₈₅Ta₁₅ oxynitride with 26% N", "family": "silicate, aluminate and oxynitride glasses", "design": {"Al": 0, "Mg": 0, "Sr": 0, "La": 0, "Y": 0, "Sc": 0, "Ta": 15, "Ti": 0, "nitrogen": 26}, "nominal_atomic_percent": {"Si": 29.97, "Ta": 5.29, "O": 47.91, "N": 16.83}, "method": "One small cell of this glass, which a learned potential quenched from the melt. r²SCAN in the DFT code relaxed the atoms without spin, in a cell whose volume the potential had set, and HSE06 was run on the result. A gap lies between a cell's highest filled and lowest empty levels at Γ, so tail and defect states count. The formation energy is from the elements' crystals and O₂ and N₂ molecules, with no correction. The quench is many orders of magnitude faster than any real melt's, and the glass has no hydrogen or pores, so a deposited film may be denser or lighter. This composition may crystallise, unmix or lose nitrogen when it is really melted.", "check_against_measurements": "None of these values has been checked against measurements.", "atoms_in_the_cell": {"N": 14, "O": 39, "Si": 25, "Ta": 4}, "shows_crystalline_order": false, "formation_energy_ev_per_atom": -2.336, "r2scan_gap_ev": 2.903, "hse06_gap_ev": 3.891, "relaxation": {"converged": true, "steps": 10, "energy_change_ev": -0.254, "largest_force_left_ev_per_angstrom": 0.015}, "structure_from_the_learned_potential": {"cubic_cell_side_angstrom": 10.474, "positions_angstrom": {"N": [[3.855, 1.829, 3.411], [3.178, 9.447, 3.832], [8.068, 3.353, 1.651], [3.264, 8.724, 6.558], [2.435, 7.702, 9.53], [7.643, 7.76, 6.192], [2.47, 3.147, 7.305], [7.215, 7.807, 0.469], [8.746, 5.019, 6.551], [9.041, 5.528, 0.136], [2.194, 8.815, 1.218], [5.419, 2.321, 7.365], [2.669, 3.549, 2.07], [8.457, 6.924, 8.632]], "O": [[6.252, 5.337, 1.023], [6.418, 0.98, 9.614], [1.576, 2.797, 4.473], [4.248, 6.91, 4.796], [4.772, 9.685, 1.013], [4.537, 0.422, 5.566], [8.402, 1.116, 3.242], [9.333, 3.418, 9.425], [7.973, 9.091, 3.772], [1.591, 7.436, 4.938], [7.437, 10.279, 1.292], [6.622, 2.61, 4.188], [0.669, 5.252, 8.063], [5.897, 0.057, 3.464], [0.475, 8.853, 3.195], [4.49, 7.162, 0.687], [1.525, 0.777, 2.566], [7.965, 2.481, 6.508], [1.898, 0.776, 5.996], [10.471, 2.814, 6.445], [5.661, 7.055, 7.924], [2.219, 4.246, 9.856], [10.183, 7.887, 0.172], [0.308, 3.684, 1.192], [4.243, 2.587, 9.477], [4.558, 8.959, 9.31], [3.256, 5.696, 7.779], [5.426, 2.954, 1.554], [1.518, 6.071, 1.115], [7.389, 10.458, 5.928], [4.776, 4.655, 3.502], [9.489, 6.756, 4.521], [5.899, 7.101, 2.845], [9.862, 9.11, 5.546], [6.824, 5.683, 4.764], [9.057, 3.504, 4.258], [3.401, 0.621, 7.976], [7.094, 9.19, 8.552], [6.678, 3.552, 9.735]], "Si": [[5.995, 6.893, 1.24], [2.193, 2.184, 3.089], [1.83, 9.617, 2.669], [3.106, 8.069, 4.954], [4.293, 3.344, 2.64], [1.497, 2.384, 6.048], [6.599, 3.803, 0.879], [3.748, 2.219, 7.975], [5.425, 6.072, 4.002], [1.742, 4.45, 0.934], [4.353, 0.269, 3.868], [8.703, 7.143, 10.352], [9.318, 3.941, 0.56], [3.211, 10.419, 6.535], [3.689, 8.587, 0.304], [8.045, 2.698, 3.268], [7.162, 7.73, 7.84], [1.324, 7.555, 0.375], [7.422, 10.326, 2.885], [2.162, 4.598, 8.264], [5.834, 2.362, 9.073], [8.191, 6.284, 5.467], [0.106, 8.007, 4.543], [8.217, 9.149, 5.395], [9.099, 3.473, 5.889]], "Ta": [[6.444, 1.628, 5.84], [6.334, 9.669, 10.295], [3.755, 7.537, 8.127], [9.329, 5.142, 8.493]]}}, "structure_relaxed_by_dft": {"cubic_cell_side_angstrom": 10.474, "positions_angstrom": {"N": [[3.849, 1.835, 3.393], [3.169, 9.466, 3.83], [8.072, 3.33, 1.638], [3.26, 8.734, 6.566], [2.483, 7.695, 9.549], [7.634, 7.749, 6.207], [2.475, 3.15, 7.288], [7.231, 7.804, 0.473], [8.717, 5.024, 6.515], [9.077, 5.478, 0.088], [2.208, 8.792, 1.232], [5.469, 2.314, 7.325], [2.676, 3.54, 2.055], [8.461, 6.86, 8.639]], "O": [[6.311, 5.344, 1.073], [6.382, 0.974, 9.625], [1.551, 2.787, 4.454], [4.226, 6.91, 4.803], [4.812, 9.605, 1.048], [4.491, 0.477, 5.587], [8.383, 1.133, 3.332], [9.394, 3.353, 9.471], [7.953, 9.097, 3.806], [1.577, 7.462, 4.939], [7.396, 10.307, 1.351], [6.614, 2.704, 4.176], [0.645, 5.237, 8.072], [5.93, 0.15, 3.609], [0.455, 8.879, 3.196], [4.496, 7.104, 0.655], [1.523, 0.783, 2.557], [7.989, 2.456, 6.408], [1.862, 0.789, 6.014], [10.465, 2.868, 6.442], [5.665, 7.035, 7.926], [2.205, 4.248, 9.86], [10.191, 7.867, 0.153], [0.317, 3.652, 1.246], [4.27, 2.635, 9.417], [4.6, 8.934, 9.327], [3.211, 5.713, 7.78], [5.418, 2.968, 1.52], [1.495, 6.062, 1.11], [7.392, 10.432, 6.0], [4.746, 4.682, 3.465], [9.465, 6.78, 4.498], [5.848, 7.136, 2.835], [9.855, 9.114, 5.554], [6.809, 5.713, 4.724], [9.08, 3.518, 4.213], [3.428, 0.645, 7.974], [7.123, 9.151, 8.587], [6.7, 3.572, 9.713]], "Si": [[6.001, 6.905, 1.233], [2.189, 2.191, 3.068], [1.816, 9.622, 2.659], [3.097, 8.082, 4.958], [4.303, 3.345, 2.626], [1.484, 2.399, 6.037], [6.617, 3.818, 0.859], [3.786, 2.234, 7.923], [5.401, 6.092, 3.978], [1.725, 4.448, 0.941], [4.337, 0.295, 3.899], [8.714, 7.115, 10.342], [9.348, 3.906, 0.584], [3.176, 10.431, 6.549], [3.697, 8.535, 0.298], [8.031, 2.718, 3.257], [7.178, 7.697, 7.869], [1.323, 7.546, 0.364], [7.422, 10.346, 2.931], [2.135, 4.597, 8.277], [5.86, 2.361, 9.044], [8.168, 6.294, 5.455], [0.088, 8.024, 4.539], [8.213, 9.139, 5.43], [9.103, 3.506, 5.839]], "Ta": [[6.481, 1.599, 5.772], [6.348, 9.651, 10.316], [3.78, 7.516, 8.122], [9.297, 5.039, 8.504]]}}, "run_times": ["a learned potential's quench at 7 K/ps in LAMMPS, 4 melts to a run, 4 runs (397 to 400 atoms): 4,427 to 5,176 s each on 4 vCPUs (AMD EPYC).", "a learned potential's quench of 6 small cells in LAMMPS (82 atoms): 240 s on 4 vCPUs (AMD EPYC).", "r²SCAN relaxation, 6 runs (80 to 82 atoms): 19 to 70 s each on 16 vCPUs (AMD EPYC, Intel Xeon).", "r²SCAN single point, 6 runs (80 to 82 atoms): 9 to 12 s each on 16 vCPUs (AMD EPYC, Intel Xeon).", "HSE06 single point, 6 runs (80 to 82 atoms): 15 to 37 s each on 16 vCPUs (AMD EPYC, Intel Xeon)."]}